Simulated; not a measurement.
{"series": "Core-level shifts of the host's atoms around a guest on a site of O next to C on a site of O in monoclinic HfO₂", "what_changes": "the guest and the charge, and with them at times the shape or the kind of site", "about": "These values are gathered from the members' own records, and the series may have further members that aren't given here. A pair of members is compared in the methods that have both. The methods disagree on it if two put it in opposite orders, each by more than any stated margin, and it's otherwise too close to tell if one is within that margin. Signs are counted likewise. A percentage is null where the mean size is within the margin. Agreement between methods doesn't show that they're right.", "quantities": [{"quantity": "the Hf 4f shift of the defect's own Hf, or else of the one whose bonds it changes most, or if our count of bonds finds none, of the one within 5.5 Å that has the largest initial-state shift, against its own site in the perfect crystal (or, if it's on none, the mean of the sites), in eV", "methods_and_checks": ["Each is a ΔSCF shift in VASP, with a whole core hole, on r²SCAN's structure in a cell of 144 sites, and is positive for a higher binding energy. A small v is a vacancy. This method missed its lab check: r²SCAN's shifts of hosts' atoms were a mean 56% off those measured for the same bonds at surfaces, at interfaces and in films, mostly too large at charged defects and too small at neutral ones, and its shifts of guests were 89% off. That of Si–H in silicon had the wrong sign, and no metal's line was checked. In our tests on a few gas molecules, this PAW file for Hf, with its frozen core, made Hf 4f shifts from the HfO₂ molecule's line about 0.3 eV (19%) larger than all-electron ΔSCF's in PySCF."], "members": [{"member": "C_O–C_O(+2)", "note": "The Hf is on or near a site of its own, 2.3 Å from the nearest part of the defect, and has 5 O at 2.03 to 2.12 Å and 2 C at 2.34 to 2.35 Å. The site of O that holds C is of kind 2 of 2, which has 3 Hf at 2.04 to 2.14 Å in the perfect crystal. The site of O that holds C is of kind 2 of 2, which has 3 Hf at 2.04 to 2.14 Å in the perfect crystal.", "r²SCAN": 0.53, "HSE06": 0.56, "PBEsol": 0.5}, {"member": "C_O–C_O(-2)", "note": "The Hf is on or near a site of its own, 2.1 Å from the nearest part of the defect, and has 5 O at 2.03 to 2.48 Å and 2 C at 2.11 to 2.17 Å. The site of O that holds C is of kind 1 of 2, which has 4 Hf at 2.14 to 2.25 Å in the perfect crystal. The site of O that holds C is of kind 2 of 2, which has 3 Hf at 2.04 to 2.14 Å in the perfect crystal.", "r²SCAN": -2.05, "HSE06": -2.13, "PBEsol": -1.9}, {"member": "C_O–C_O(0)", "note": "The Hf is on or near a site of its own, 2.1 Å from the nearest part of the defect, and has 5 O at 2.02 to 2.42 Å and 2 C at 2.14 to 2.18 Å. The site of O that holds C is of kind 1 of 2, which has 4 Hf at 2.14 to 2.25 Å in the perfect crystal. The site of O that holds C is of kind 2 of 2, which has 3 Hf at 2.04 to 2.14 Å in the perfect crystal.", "r²SCAN": -1.34, "HSE06": -1.39, "PBEsol": -1.2}], "agreement": {"margin": 0.1, "all methods": {"on_each_member's_sign": {"agree": 3, "disagree": 0}, "on_each_pair's_order": {"agree": 3, "disagree": 0}}, "HSE06 against r²SCAN": {"on_each_member's_sign": {"agree": 3, "disagree": 0}, "on_each_pair's_order": {"agree": 3, "disagree": 0}, "mean_difference": -0.0333, "mean_absolute_difference_as_percent_of_the_mean_size": 4.1, "mean_absolute_difference_in_changes_between_members_as_percent_of_their_mean_size": 4.3}, "PBEsol against r²SCAN": {"on_each_member's_sign": {"agree": 3, "disagree": 0}, "on_each_pair's_order": {"agree": 3, "disagree": 0}, "mean_difference": 0.0867, "mean_absolute_difference_as_percent_of_the_mean_size": 8.2, "mean_absolute_difference_in_changes_between_members_as_percent_of_their_mean_size": 7.0}}}]}